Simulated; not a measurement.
{"title": "Ordered monolayers of R–PO(OH)₂ (R = octadecyl) on bare monoclinic HfO₂(-111)", "method": "Plane-wave PAW DFT in VASP 6.6.1, at 0 K with no vibrations. rev-vdW-DF2 relaxed the structures, and r²SCAN+rVV10, optB88-vdW and BEEF-vdW are single points on those. The three vdW-DFs use VASP's recommended PAW datasets at 500 eV, and r²SCAN+rVV10 harder ones at 600 eV. The single points have real-space projectors, a dipole correction and on a metal a finer mesh of k-points than the relaxations. Smearing is Gaussian, of 0.15 eV on a metal and otherwise 0.03, and energies are extrapolated to none. At each density, rigid molecules with extended chains were packed from random starts, the learned potential PET-MAD-S with D3 relaxed and varied the best of those, and DFT relaxed the lowest few. The free molecule is the lowest of up to four conformers, with its chain extended. A second search on the potential began from the lowest arrangements of the heads and their protons that it had found with ethyl tails.", "known_errors": "This kind of calculation missed our marks against measured monolayers, each of which was compared at its measured density, or else at the one with the lowest energy per molecule. For 33 layers the change of work function was off by 0.5 to 0.6 eV (69 to 87%, by the functional), mostly too negative, which is about as poor as guessing one value. Only 8 of those were measured from a clean face, and there rev-vdW-DF2 was off by 0.4 eV (56%). The tilts of 22 were off by 23° (109%), mostly too large. The thicknesses of 13 were off by 18%, and the densities of 18 by 19%, both mostly too small. The energies are unchecked. A second, harder search of 55 random layers found a packing over 0.1 eV lower for 3 of them, by up to 0.3 eV (16%). It moved their changes of work function, which depend strongly on the packing, by about 0.14 eV (12%) on average, and by up to 1.6 eV. Finer k-points moved 16 layers' energies by at most 0.02 eV (0.3% on average). The layer is a perfect crystal with at most three molecules in its cell, on a flat face. So small a cell can space the heads unevenly, which overstates a layer's crowding. A real layer has disordered chains, domains and pinholes, and may rebuild the face, as thiolates do on Cu, Ag and Au by binding adatoms. The search started from the stated form of the head, with acidic protons free to move, so another form may be lower. No barrier to forming the layer, or to its falling apart, was calculated. The energies leave out the entropy that a gas loses on binding, and any solvent, so they don't by themselves say which density forms. ", "face": {"name": "bare monoclinic HfO₂(-111)", "made": "The slab was cut from the bulk crystal, with 3 trilayers, of which the lowest is held. Its back is bare and relaxed. It keeps the lattice constants of r²SCAN+rVV10, and was relaxed again in each layer's own cell."}, "molecule": {"formula": "C₁₈H₃₉O₃P", "smiles": "OP(=O)(O)CCCCCCCCCCCCCCCCCC", "R": "octadecyl"}, "equation": "R–PO(OH)₂ → RPO₃H* + H*", "notation": "* marks what is on the face, and a negative energy is downhill from the clean face and the gas. The H* is on one of the face's anions. A tilt is from the face's normal, and the thickness runs from the clean face's highest atom to each molecule's highest, both other than H, and is averaged over the cell's molecules. The change of work function is that of the vacuum level over the face, against that under the slab. It leaves out band bending.", "layers": [{"molecules_per_nm²": 4.58, "area_per_molecule_Å²": 21.8, "molecules_in_the_cell": 2, "k_points": "3×3", "energy_of_the_equation_per_molecule_eV": {"rev-vdW-DF2": -4.03, "r²SCAN+rVV10": -4.36, "optB88-vdW": -4.78, "BEEF-vdW": -2.86}, "energy_per_area_in_rev-vdW-DF2_eV_per_nm²": -18.5, "change_of_work_function_eV": {"rev-vdW-DF2": -1.3, "r²SCAN+rVV10": -1.24, "optB88-vdW": -1.29, "BEEF-vdW": -1.19}, "tilt_of_each_tail_degrees": [40, 38], "thickness_Å": 20.5, "gauche_bonds_within_the_cell's_tails": 0, "each_molecule's_bonds_to_the_face_Å": ["O–Hf 2.15", "O–Hf 2.16, O–Hf 2.17"], "packings_relaxed_with_the_potential": 479, "DFT's_other_packings_above_it_eV_per_molecule": [0.07, 0.12], "doubts": ["Some of these results are doubtful; see the notes after them."], "notes_on_the_results": {"doubts": ["A proton has passed between the cell's heads, which hold 0 and 2 acidic H, so the equation gives only their average form."]}}, {"molecules_per_nm²": 2.29, "area_per_molecule_Å²": 43.7, "molecules_in_the_cell": 1, "k_points": "3×3", "energy_of_the_equation_per_molecule_eV": {"rev-vdW-DF2": -4.94, "r²SCAN+rVV10": -5.37, "optB88-vdW": -5.62, "BEEF-vdW": -4.11}, "energy_per_area_in_rev-vdW-DF2_eV_per_nm²": -11.3, "change_of_work_function_eV": {"rev-vdW-DF2": -1.28, "r²SCAN+rVV10": -1.24, "optB88-vdW": -1.27, "BEEF-vdW": -1.17}, "tilt_of_each_tail_degrees": [67], "thickness_Å": 11.8, "gauche_bonds_within_the_cell's_tails": 0, "each_molecule's_bonds_to_the_face_Å": ["O–Hf 2.12, O–Hf 2.14, O–Hf 2.23"], "packings_relaxed_with_the_potential": 240, "DFT's_other_packings_above_it_eV_per_molecule": [0.03, 0.17], "notes_on_the_results": {"doubts": ["Protons moved as it relaxed. In each cell the molecules have given 2 to the face, where by the equation they give 1. The values are of the relaxed structure."]}}], "between_the_densities": {"molecules_per_nm²_with_the_lowest_energy_per_molecule": {"rev-vdW-DF2": 2.29, "r²SCAN+rVV10": 2.29, "optB88-vdW": 2.29, "BEEF-vdW": 2.29}, "one_density_is_within_0.05_eV_of_the_lowest_in_every_method": true, "energy_of_each_added_molecule_eV": {"from 2.29 to 4.58 per nm²": {"rev-vdW-DF2": -3.1, "r²SCAN+rVV10": -3.4, "optB88-vdW": -3.9, "BEEF-vdW": -1.6}}, "note": "An added molecule's energy is a small difference between two layers, which magnifies their errors several times."}, "structure_of_one_layer": {"molecules_per_nm²": 4.58, "cell_Å": [[6.265, 3.678, 0.0], [-5.605, 3.678, 0.0], [0.0, 0.0, 54.0]], "atoms_Å": ["O -3.95 3.17 1.00 held", "O 4.99 4.09 1.45 held", "O -1.22 4.18 1.55 held", "Hf -2.43 2.31 1.90 held", "O 2.56 4.31 1.95 held", "Hf 3.79 2.56 2.16 held", "Hf 0.65 3.77 2.45 held", "O 1.77 1.99 2.14 held", "Hf -5.03 3.99 2.42 held", "O 0.22 5.78 2.94 held", "O -0.57 2.21 3.15 held", "O -3.36 3.06 3.49 held", "O 3.73 2.89 4.13", "O 1.03 3.85 4.51", "O 0.23 0.26 4.74", "Hf -0.13 5.71 5.07", "O -1.39 4.09 5.24", "Hf -0.29 2.25 5.27", "Hf -3.34 3.48 5.49", "O -2.23 1.67 5.53", "Hf 2.78 3.77 5.76", "O 1.78 1.82 6.01", "O 1.63 5.59 6.30", "O 4.48 2.90 6.64", "O -0.29 2.59 7.31", "O -3.02 3.59 7.67", "O 2.40 3.63 7.87", "Hf 1.41 1.69 8.10", "O -5.41 3.77 8.49", "Hf 1.95 5.63 8.49", "Hf 4.49 3.26 8.69", "O -0.03 5.03 8.61", "Hf -1.26 3.43 8.94", "O -2.30 1.55 9.09", "O -2.49 5.34 9.43", "O 0.48 2.55 9.76", "O -0.35 2.57 13.04", "P -1.73 2.96 12.42", "O -1.65 3.59 11.04", "O -2.60 1.64 12.37", "C -2.47 4.15 13.51", "C -2.66 3.81 14.99", "C -3.46 4.95 15.63", "C -3.59 4.93 17.14", "C -4.35 6.17 17.62", "C -4.47 6.31 19.13", "C -5.23 7.58 19.53", "C -5.36 7.77 21.04", "C -6.13 9.03 21.42", "C -6.24 9.23 22.93", "C -7.02 10.48 23.33", "C -7.12 10.67 24.85", "C -7.89 11.93 25.26", "C -7.99 12.11 26.77", "C -8.75 13.37 27.18", "C -8.86 13.57 28.69", "C -9.62 14.84 29.08", "C -9.75 15.05 30.59", "H 0.10 1.76 12.50", "H -1.88 5.07 13.41", "H -3.45 4.37 13.04", "H -3.19 2.84 15.11", "H -1.68 3.69 15.49", "H -3.00 5.90 15.33", "H -4.47 4.97 15.17", "H -4.10 4.01 17.48", "H -2.58 4.90 17.61", "H -3.85 7.07 17.21", "H -5.36 6.17 17.17", "H -4.98 5.42 19.55", "H -3.46 6.32 19.59", "H -6.24 7.55 19.08", "H -4.73 8.46 19.08", "H -4.35 7.81 21.49", "H -5.85 6.89 21.48", "H -7.15 8.99 20.98", "H -5.65 9.92 20.97", "H -6.72 8.34 23.38", "H -5.22 9.27 23.37", "H -6.53 11.37 22.88", "H -8.03 10.44 22.90", "H -6.10 10.71 25.28", "H -7.60 9.78 25.30", "H -8.91 11.89 24.82", "H -7.41 12.82 24.81", "H -8.47 11.22 27.22", "H -6.97 12.14 27.20", "H -8.27 14.26 26.73", "H -9.77 13.34 26.74", "H -7.85 13.60 29.13", "H -9.36 12.69 29.15", "H -9.12 15.71 28.62", "H -10.63 14.81 28.62", "H -10.28 14.21 31.06", "H -8.75 15.13 31.06", "H -10.30 15.98 30.82", "O -1.33 -0.65 10.78", "P 0.05 -0.68 11.47", "O 1.08 -1.53 10.64", "O 0.63 0.75 11.65", "C -0.06 -1.40 13.13", "C -0.88 -0.50 14.08", "C -0.85 -0.84 15.58", "C -1.58 0.28 16.34", "C -1.62 0.22 17.87", "C -2.36 1.44 18.43", "C -2.45 1.53 19.96", "C -3.21 2.79 20.42", "C -3.31 2.95 21.94", "C -4.08 4.20 22.36", "C -4.18 4.39 23.87", "C -4.96 5.65 24.28", "C -5.06 5.83 25.80", "C -5.83 7.09 26.21", "C -5.93 7.28 27.73", "C -6.69 8.54 28.14", "C -6.79 8.73 29.65", "C -7.55 9.99 30.06", "H 0.48 1.89 10.52", "H -0.45 -2.43 13.06", "H 0.97 -1.49 13.50", "H -0.50 0.52 14.00", "H -1.92 -0.44 13.74", "H -1.31 -1.82 15.79", "H 0.20 -0.91 15.94", "H -1.11 1.24 16.04", "H -2.62 0.34 15.96", "H -2.12 -0.71 18.20", "H -0.60 0.19 18.27", "H -1.88 2.36 18.04", "H -3.39 1.46 18.01", "H -1.43 1.54 20.39", "H -2.94 0.63 20.36", "H -4.23 2.77 19.99", "H -2.72 3.68 19.99", "H -2.29 2.98 22.37", "H -3.79 2.05 22.37", "H -3.60 5.09 21.91", "H -5.10 4.17 21.92", "H -4.67 3.50 24.32", "H -3.17 4.43 24.31", "H -5.98 5.61 23.85", "H -4.48 6.54 23.83", "H -4.04 5.87 26.23", "H -5.54 4.94 26.24", "H -5.35 7.98 25.76", "H -6.85 7.06 25.78", "H -6.41 6.39 28.18", "H -4.91 7.31 28.16", "H -7.71 8.51 27.70", "H -6.20 9.43 27.69", "H -7.28 7.84 30.09", "H -5.78 8.75 30.08", "H -7.06 10.89 29.67", "H -8.58 9.98 29.66", "H -7.62 10.09 31.15", "H -2.50 5.35 10.41", "H -3.29 1.69 11.62"]}, "run_times": ["rev-vdW-DF2 relaxation of a molecule in VASP, with the learned potential PET-MAD-S choosing the steps, 3 runs (61 atoms): 573 to 789 s each on 32 vCPUs (AMD EPYC).", "single points of a molecule in VASP, in rev-vdW-DF2, optB88-vdW, BEEF-vdW (61 atoms): 480 s on 32 vCPUs (AMD EPYC).", "single points of a molecule in VASP, in r²SCAN+rVV10 (61 atoms): 666 s on 32 vCPUs (Intel Xeon).", "search over packings with the learned potential PET-MAD-S and D3, 10 runs (62 to 158 atoms): 637 to 3,361 s each on 32 vCPUs (AMD EPYC, Intel Xeon).", "rev-vdW-DF2 relaxation in VASP, with the learned potential PET-MAD-S choosing the steps, 6 runs (97 to 158 atoms): 1,039 to 24,130 s each on 32 vCPUs (AMD EPYC, Intel Xeon).", "rev-vdW-DF2 relaxation in VASP, with the learned potential PET-MAD-S choosing the steps, 3 runs (36 atoms): 897 to 970 s each on 16 vCPUs (AMD EPYC).", "single points in VASP, in rev-vdW-DF2, optB88-vdW, BEEF-vdW, 2 runs (97 to 158 atoms): 803 to 990 s each on 32 vCPUs (AMD EPYC).", "single points in VASP, in r²SCAN+rVV10, 3 runs (36 to 158 atoms): 888 to 1,499 s each on 32 vCPUs (AMD EPYC).", "single points in VASP, in rev-vdW-DF2, with spin, 2 runs (97 to 158 atoms): 1,070 to 1,360 s each on 32 vCPUs (AMD EPYC).", "single points in VASP, in rev-vdW-DF2, optB88-vdW, BEEF-vdW (36 atoms): 803 s on 16 vCPUs (AMD EPYC).", "search over packings with the learned potential PET-MAD-S and D3, 10 runs (49 to 97 atoms): 281 to 798 s each on 16 vCPUs (AMD EPYC)."]}